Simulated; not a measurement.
{"material": "Fm-3m CaTe(100) on P4/nmm AgLaOS(001)", "family": "junctions of semiconductors and insulators", "design": {"substrate": "AgLaOS", "film": "CaTe", "fit": 1}, "method": "One abrupt interface between two stoichiometric slabs in vacuum, at 0 K, with the film strained to the substrate. Indices are on the axes of each space group's standard setting. Each crystal was relaxed beforehand in r²SCAN+rVV10 in VASP. The learned potential PET-MAD ranked its faces and endings, and with D3 chose the arrangement, and but for magnetic metals and some other magnets set the film's thinning and inner displacements and each slab's far face, which DFT holds as they are. r²SCAN+rVV10 in our DFT code (PAW, 480 eV, dipole correction) relaxed up to 6 Å on each side of the interface, and the same atoms of each slab alone, for up to three pairs of endings. The values are those of the pair with the highest work of separation less the cost of its two cuts, which is the potential's less what the bare slabs gain in DFT. Band edges are those of the unstrained bulk crystals in HSE06, plus any spin–orbit shift from r²SCAN in VASP, lined up by the atoms' potentials in each slab's middle, and followed to the interface along any field there.", "check_against_measurements": {"summary": "The valence offsets were compared with published measurements on 103 pairs, whatever face was measured, and the conduction offsets on 40, many of them derived from measured gaps. They were 0.91 and 0.93 eV off (root mean square). Half of the valence offsets were within 0.38 eV, but 19 missed by over 1 eV, and the worst by 3.9 eV. Sorted afterwards, those with a face that is said to be made neutral by a partly filled plane, or with a warning of a field, did no better than predicting no change, and those with a gap of over 6 eV were about 1.2 eV off. The work and the dipole are unchecked. About a fifth of the library was added after this comparison: most of its magnets, ordered alloys and semimetals, every crystal of over 24 atoms, and those with Pr, Nd or a noble gas.", "properties": {"valence offset": {"bar": "missed, with a mean error in a change of 0.92 eV, against a bar of 0.35 and 1.76 for predicting no change", "least_change_taken_as_resolved": "0.95 eV"}, "conduction offset": {"bar": "missed, with a mean error in a change of 0.70 eV, against a bar of 0.35 and 1.42 for predicting no change", "least_change_taken_as_resolved": "0.95 eV"}}}, "known_limit": "Our DFT code often warns that a k-mesh, which is shifted off Γ, lacks the crystal's symmetry. For 107 bulk crystals with that warning, the HSE06 gaps were within 0.1 eV of VASP's. Its effect on the slabs is untested.", "warnings": ["Nothing tests how far the two crystals would react in time, or whether this interface could be grown. Other faces, endings or oxygen contents can give very different values."], "caution": "Some of these results are doubtful; see the notes after them.", "substrate": {"formula": "AgLaOS", "space_group": "P4/nmm", "lattice_lengths_A": [4.052, 4.052, 9.009], "face": "(001)", "cells_in_the_ending": 1, "outer_planes_before_relaxing": "Ag, S at 1.7 Å (the cut goes through a plane of Ag₂, and leaves it partly filled, with Ag)", "on_the_relaxed_bare_face": "each element's outermost atom lies at a depth of 0.0 Å for S, 1.1 Å for Ag, 4.1 Å for La and 5.3 Å for O", "hse06_gap_eV": 2.39, "r2scan_rvv10_gap_without_spin_orbit_coupling_eV": 1.77, "spin_orbit_coupling_included": true, "bare_ionisation_energy_eV": 6.1, "bare_electron_affinity_eV": 3.7}, "film": {"formula": "CaTe", "space_group": "Fm-3m", "lattice_lengths_A": [6.36, 6.36, 6.36], "face": "(100)", "cells_in_the_ending": 1, "outer_planes_before_relaxing": "CaTe, CaTe at 3.2 Å", "on_the_relaxed_bare_face": "each element's outermost atom lies at a depth of 0.0 Å for Te and 0.2 Å for Ca", "note": "The lattice lengths are the unstrained crystal's, and the bare levels the strained film's.", "hse06_gap_eV": 2.02, "r2scan_rvv10_gap_without_spin_orbit_coupling_eV": 1.9, "spin_orbit_coupling_included": true, "bare_ionisation_energy_eV": 4.68, "bare_electron_affinity_eV": 2.66}, "fit": "4 cells of CaTe(100) on 5 of AgLaOS(001), with [01-1] along [120], in 82.1 Å² and 128 atoms; the film is strained by +0.7% and +0.7% in the plane and +0.0% along its normal", "values": {"valence_offset_eV": 0.44, "conduction_offset_eV": 0.07, "work_of_separation_J_per_m2": 0.91, "shortest_distance_across_A": 2.7, "interface_dipole_eV": -0.98, "alignment": "between types I and II, as the two conduction edges are nearly level"}, "standard_errors": {}, "definitions": {"valence_offset_eV": "The film's valence edge less the substrate's.", "conduction_offset_eV": "The film's conduction edge less the substrate's.", "work_of_separation_J_per_m2": "The energy to part the interface into two relaxed slabs, with the film still strained.", "shortest_distance_across_A": "The shortest distance between an atom of the substrate and one of the film.", "interface_dipole_eV": "How far joining raises the film's levels against the substrate's, from where a common vacuum level puts them."}, "search": ["the learned potential PET-MAD, with D3's dispersion, relaxed 32 placings, and has a work of separation of 0.92 J/m² for this one", "AgLaOS ends, before relaxing and in one cell of its face, in Ag, S at 1.7 Å (the cut goes through a plane of Ag₂, and leaves it partly filled, with Ag)", "CaTe ends, before relaxing and in one cell of its face, in CaTe, CaTe at 3.2 Å"], "other_endings": [], "bonding": "shortest distance across 2.70 Å (Te–Ag, the film's atom first); contacts within 1.17 times their covalent radii and 0.7 Å of both atoms' shortest: Te–Ag 7.3 per nm² at 2.70–3.07 Å, Ca–S 3.7 per nm² at 2.78–3.26 Å, Ca–Ag 7.3 per nm² at 3.08–3.37 Å", "structure": {"cell_A": [[4.052, 8.104, 0.0], [-8.104, 4.052, 0.0], [0.0, 0.0, 50.4]], "symbols": "Ag S La O O La S Ag Ag S La O O La S Ag Ag S La O O La S Ag Ag S La O O La S Ag Ag S La O O La S Ag Ag S La O O La S Ag Ag S La O O La S Ag Ag S La O O La S Ag Ag S La O O La S Ag Ag S La O O La S Ag Ca Te Ca Te Ca Te Ca Te Ca Te Ca Te Ca Te Ca Te Ca Te Ca Te Ca Te Ca Te Ca Te Ca Te Ca Te Ca Te Ca Te Ca Te Ca Te Ca Te Ca Te Ca Te Ca Te Ca Te", "substrate_atoms": 80, "positions_from_the_learned_potential_A": [[-4.05, 4.05, 7.43], [-4.06, 6.07, 8.64], [-2.03, 4.05, 10.29], [-4.05, 4.05, 11.48], [-2.03, 6.08, 11.5], [-4.05, 6.08, 12.73], [-2.03, 4.05, 14.27], [-4.05, 4.05, 16.01], [-2.03, 6.08, 16.01], [-4.05, 6.08, 17.74], [-2.03, 4.05, 19.28], [-4.05, 4.06, 20.52], [-2.02, 6.07, 20.53], [-4.06, 6.1, 21.73], [-1.93, 3.96, 23.63], [-2.08, 6.19, 24.6], [-4.05, 8.1, 7.43], [-4.06, 10.12, 8.64], [-2.03, 8.1, 10.29], [-4.05, 8.1, 11.48], [-2.03, 10.13, 11.5], [-4.05, 10.13, 12.73], [-2.03, 8.1, 14.27], [-4.05, 8.1, 16.01], [-2.03, 10.13, 16.01], [-4.05, 10.13, 17.74], [-2.03, 8.1, 19.28], [-4.05, 8.11, 20.47], [-2.02, 10.15, 20.5], [-4.05, 10.1, 21.73], [-1.99, 8.21, 23.18], [-1.65, 10.12, 24.65], [-4.05, 12.15, 7.43], [-0.01, 2.02, 8.64], [-6.08, 4.05, 10.29], [4.05, 8.1, 11.48], [-6.08, 6.08, 11.5], [-0.0, 2.03, 12.73], [-6.08, 4.05, 14.27], [0.0, 0.0, 16.01], [-6.08, 6.08, 16.01], [-0.0, 2.03, 17.74], [-6.08, 4.05, 19.28], [-0.0, 0.0, 20.53], [-6.08, 6.08, 20.49], [0.03, 2.05, 21.75], [-6.04, 4.28, 23.41], [4.01, 8.05, 24.62], [0.0, 4.05, 7.43], [-0.01, 6.07, 8.64], [2.02, 4.05, 10.29], [-0.0, 4.05, 11.48], [2.03, 6.08, 11.5], [-0.0, 6.08, 12.73], [2.03, 4.05, 14.27], [-0.0, 4.05, 16.01], [2.03, 6.08, 16.01], [-0.0, 6.08, 17.74], [2.03, 4.05, 19.28], [-0.0, 4.05, 20.52], [2.03, 6.07, 20.52], [-0.01, 6.08, 21.73], [-5.94, 7.9, 23.33], [1.87, 5.94, 24.65], [0.0, 8.1, 7.43], [-0.01, 10.12, 8.64], [2.02, 8.1, 10.29], [-0.0, 8.1, 11.48], [-2.03, 2.03, 11.5], [-4.05, 2.03, 12.73], [2.03, 8.1, 14.27], [-0.0, 8.1, 16.01], [-2.03, 2.03, 16.01], [-4.05, 2.03, 17.74], [2.03, 8.1, 19.28], [0.01, 8.1, 20.47], [-2.02, 2.04, 20.53], [0.0, 10.13, 21.71], [1.8, 8.04, 23.37], [-2.72, 1.91, 24.95], [-4.74, 2.91, 42.8], [-3.73, 10.01, 42.97], [-3.72, 10.01, 39.77], [-4.74, 2.92, 39.72], [-4.74, 2.91, 36.57], [-3.72, 10.01, 36.57], [-3.72, 10.01, 33.39], [-4.74, 2.91, 33.39], [-4.73, 2.95, 30.23], [-3.72, 10.02, 30.25], [-3.75, 10.03, 27.19], [-4.69, 2.92, 27.0], [-2.71, 6.97, 42.8], [-5.75, 5.95, 42.97], [-5.74, 5.96, 39.77], [-2.71, 6.97, 39.72], [-2.71, 6.97, 36.57], [-5.75, 5.95, 36.57], [-5.75, 5.95, 33.39], [-2.71, 6.97, 33.39], [-2.76, 6.92, 30.25], [-5.75, 5.94, 30.23], [-5.81, 6.24, 25.55], [-2.87, 7.01, 27.09], [-0.68, 0.89, 42.8], [0.33, 7.98, 42.97], [0.33, 7.98, 39.77], [-0.68, 0.89, 39.72], [-0.69, 0.89, 36.57], [0.33, 7.98, 36.57], [0.33, 7.98, 33.39], [-0.69, 0.89, 33.39], [-0.64, 0.92, 30.24], [0.32, 7.98, 30.22], [0.25, 7.94, 27.11], [-0.68, 0.99, 27.06], [1.34, 4.94, 42.8], [-1.7, 3.93, 42.97], [-1.69, 3.93, 39.77], [1.34, 4.94, 39.72], [1.34, 4.94, 36.57], [-1.7, 3.93, 36.57], [-1.7, 3.93, 33.39], [1.34, 4.94, 33.39], [1.35, 4.89, 30.26], [-1.7, 3.93, 30.17], [-1.7, 4.05, 26.94], [1.32, 4.95, 27.12]], "relaxed_positions_A": [[-4.05, 4.05, 7.43], [-4.06, 6.07, 8.64], [-2.03, 4.05, 10.29], [-4.05, 4.05, 11.48], [-2.03, 6.08, 11.5], [-4.05, 6.08, 12.73], [-2.03, 4.05, 14.27], [-4.05, 4.05, 16.01], [-2.03, 6.08, 16.01], [-4.05, 6.08, 17.74], [-2.03, 4.05, 19.28], [-4.05, 4.05, 20.53], [-2.02, 6.07, 20.53], [-4.07, 6.1, 21.74], [-1.91, 3.96, 23.67], [-2.05, 6.2, 24.61], [-4.05, 8.1, 7.43], [-4.06, 10.12, 8.64], [-2.03, 8.1, 10.29], [-4.05, 8.1, 11.48], [-2.03, 10.13, 11.5], [-4.05, 10.13, 12.73], [-2.03, 8.1, 14.27], [-4.05, 8.1, 16.01], [-2.03, 10.13, 16.01], [-4.05, 10.13, 17.74], [-2.03, 8.1, 19.28], [-4.05, 8.1, 20.47], [-2.03, 10.14, 20.5], [-4.05, 10.09, 21.73], [-2.01, 8.21, 23.18], [-1.64, 10.07, 24.69], [-4.05, 12.15, 7.43], [-0.01, 2.02, 8.64], [-6.08, 4.05, 10.29], [4.05, 8.1, 11.48], [-6.08, 6.08, 11.5], [0.0, 2.03, 12.73], [-6.08, 4.05, 14.27], [0.0, 0.0, 16.01], [-6.08, 6.08, 16.01], [0.0, 2.03, 17.74], [-6.08, 4.05, 19.28], [-0.0, -0.0, 20.54], [-6.08, 6.08, 20.49], [0.03, 2.05, 21.76], [-6.04, 4.26, 23.44], [4.0, 8.06, 24.62], [0.0, 4.05, 7.43], [-0.01, 6.07, 8.64], [2.02, 4.05, 10.29], [-0.0, 4.05, 11.48], [2.03, 6.08, 11.5], [0.0, 6.08, 12.73], [2.03, 4.05, 14.27], [0.0, 4.05, 16.01], [2.03, 6.08, 16.01], [0.0, 6.08, 17.74], [2.03, 4.05, 19.28], [-0.01, 4.05, 20.52], [2.02, 6.07, 20.53], [-0.01, 6.08, 21.74], [-5.95, 7.89, 23.36], [1.82, 5.92, 24.69], [0.0, 8.1, 7.43], [-0.01, 10.12, 8.64], [2.02, 8.1, 10.29], [-0.0, 8.1, 11.48], [-2.03, 2.03, 11.5], [-4.05, 2.03, 12.73], [2.03, 8.1, 14.27], [0.0, 8.1, 16.01], [-2.03, 2.03, 16.01], [-4.05, 2.03, 17.74], [2.03, 8.1, 19.28], [0.01, 8.1, 20.47], [-2.02, 2.03, 20.54], [-0.0, 10.12, 21.71], [1.77, 8.03, 23.43], [-2.71, 1.92, 24.97], [-4.74, 2.91, 42.83], [-3.72, 10.0, 42.99], [-3.72, 10.01, 39.79], [-4.74, 2.92, 39.74], [-4.74, 2.91, 36.6], [-3.72, 10.0, 36.6], [-3.72, 10.0, 33.42], [-4.74, 2.91, 33.42], [-4.73, 2.95, 30.26], [-3.71, 10.01, 30.27], [-3.76, 10.05, 27.23], [-4.69, 2.94, 27.01], [-2.71, 6.96, 42.83], [-5.75, 5.95, 42.99], [-5.74, 5.95, 39.79], [-2.71, 6.97, 39.74], [-2.71, 6.96, 36.6], [-5.75, 5.95, 36.6], [-5.75, 5.95, 33.42], [-2.71, 6.96, 33.42], [-2.76, 6.92, 30.27], [-5.75, 5.94, 30.26], [-5.8, 6.21, 25.57], [-2.87, 7.02, 27.08], [-0.68, 0.89, 42.83], [0.33, 7.98, 42.99], [0.33, 7.98, 39.79], [-0.68, 0.89, 39.74], [-0.69, 0.89, 36.6], [0.33, 7.98, 36.6], [0.33, 7.98, 33.42], [-0.69, 0.89, 33.42], [-0.64, 0.92, 30.27], [0.32, 7.98, 30.24], [0.25, 7.94, 27.12], [-0.68, 1.0, 27.08], [1.34, 4.94, 42.83], [-1.7, 3.93, 42.99], [-1.69, 3.93, 39.79], [1.34, 4.94, 39.74], [1.34, 4.94, 36.6], [-1.7, 3.92, 36.6], [-1.7, 3.92, 33.42], [1.34, 4.94, 33.42], [1.35, 4.9, 30.3], [-1.7, 3.92, 30.18], [-1.69, 4.07, 26.92], [1.33, 4.94, 27.16]], "largest_force_eV_per_A": 0.046}, "notes_on_the_results": {"warnings": ["AgLaOS's bare levels, and so the dipole, are those of its partly filled plane, and may be far from a real surface's. So may the line-up, where the crystals hardly bond.", "The joined cell has rearranged, moving an atom of Ag in AgLaOS by 3.0 Å and an atom of Ca in CaTe by 1.5 Å, and another search could end elsewhere.", "Alone, the slab of AgLaOS has rearranged, moving an atom of Ag by 3.0 Å, much as in the joined cell. Its bare levels are that slab's, and the work is measured against it."]}, "run_times": ["structure search with the learned potential PET-MAD and D3 (128 atoms): 162 s on 16 vCPUs (AMD EPYC).", "r²SCAN+rVV10 potentials and edges of a bulk crystal in our DFT code, 2 runs (2 to 8 atoms): 4 to 13 s each on 16 vCPUs (AMD EPYC, Intel Xeon).", "HSE06 band edges of a bulk crystal in our DFT code, 2 runs (2 to 8 atoms): 4 to 17 s each on 16 vCPUs (AMD EPYC, Intel Xeon).", "r²SCAN+rVV10 relaxation of a slab in our DFT code, 3 runs (48 to 128 atoms): 33 to 224 s each on 16 vCPUs (AMD EPYC, Intel Xeon).", "r²SCAN+rVV10 single point of a slab in our DFT code, 3 runs (48 to 128 atoms): 57 to 342 s each on 16 vCPUs (AMD EPYC, Intel Xeon)."]}